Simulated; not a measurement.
{"material": "P-3m1 AgBiS₂(0001) on P4₂/ncm AuBr(001)", "family": "junctions of semiconductors and insulators", "design": {"substrate": "AuBr", "film": "AgBiS2", "fit": 1}, "method": "Our DFT code. r²SCAN+rVV10 with PAW at 480 eV and a dipole correction, on two stoichiometric slabs that meet at one interface, in vacuum. A metal's slab is about 12 Å thick, and another's about 18 to 22 Å, or less in the densest crystals. The learned potential PET-MAD, with D3, thins the strained film, relaxes each slab's far face, and searches the placings of a few stored endings. It moves a magnetic metal, and some other magnets, only as a whole, and those thin as a usual metal does. For up to three pairs of endings, DFT then relaxes up to 6 Å on each side of the interface, with the rest of the film rigid, and the same atoms of each slab alone. The values are those of the pair with the highest work of separation less the cost of its two cuts, which is the potential's less what the bare slabs gain in DFT. Band edges are the unstrained bulk crystals' in HSE06, plus spin–orbit shifts from r²SCAN in VASP where an element is as heavy as Cu (in a magnet, only with Se, Br, Te or I). They are lined up by the atoms' potentials in each slab's middle, and followed to the interface along any field there. Where a metal's carriers enter r²SCAN's own bands, they are read just behind the relaxed atoms. The crystals were relaxed once beforehand in VASP's r²SCAN+rVV10, and PET-MAD ranked their faces.", "check_against_measurements": {"summary": "The valence offsets were compared with published measurements on 103 pairs, whatever face was measured, and the conduction offsets on 40, many of them derived from measured gaps. They were 0.91 and 0.93 eV off (root mean square). Half of the valence offsets were within 0.38 eV, but 19 missed by over 1 eV, and the worst by 3.9 eV. Sorted afterwards, those with a face that is said to be made neutral by a partly filled plane, or with a warning of a field, did no better than predicting no change, and those with a gap of over 6 eV were about 1.2 eV off. The work and the dipole are unchecked. About a fifth of the library was added after this comparison: most of its magnets, ordered alloys and semimetals, every crystal of over 24 atoms, and those with Pr, Nd or a noble gas.", "properties": {"valence offset": {"bar": "missed, with a mean error in a change of 0.92 eV, against a bar of 0.35 and 1.76 for predicting no change", "least_change_taken_as_resolved": "0.95 eV"}, "conduction offset": {"bar": "missed, with a mean error in a change of 0.70 eV, against a bar of 0.35 and 1.42 for predicting no change", "least_change_taken_as_resolved": "0.95 eV"}}}, "no_result": "The band edges of bulk AgBiS₂ couldn't be calculated, so no DFT was run on the interface. The electrons did not reach self-consistency.", "run_times": ["structure search with the learned potential PET-MAD and D3 (204 atoms): 275 s on 16 vCPUs (AMD EPYC).", "r²SCAN+rVV10 potentials and edges of a bulk crystal in our DFT code, 2 runs (8 to 12 atoms): 5 s each on 16 vCPUs (AMD EPYC).", "HSE06 band edges of a bulk crystal in our DFT code, 2 runs (8 to 12 atoms): 9 to 21 s each on 16 vCPUs (AMD EPYC, Intel Xeon)."]}